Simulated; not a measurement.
{"formula": "La3AuSiS7", "space_group": "P6_3", "property": "surface energy and band edges", "of": {"face": "(1 1 -2 1)", "terminations": ["S, with S at 0.36 Å, S at 0.93 Å, S at 1.03 Å, Au at 1.33 Å, La at 1.49 Å, S at 1.61 Å, La2Si (out of La2SiS) at 1.81 Å and S at 2.31 Å beneath it as cut", "S (out of La2SiS), with S at 0.95 Å, S at 1.64 Å and SiS at 1.96 Å beneath it as cut"]}, "method": {"name": "r²SCAN on a slab", "program": "dft"}, "notes": ["The cut isn't flat, but goes round some atoms.", "The cut breaks 14.8 La–S (2.92 to 3.15 Å) bonds per nm², besides 1.4 La–Au (3.30 Å) and 0.7 Au–Au (2.94 Å) contacts, for the two new faces together.", "The slab's two sides differ, so its energy and stress are their means, and any pair of numbers is in the order of the terminations.", "The slab is bare and stoichiometric. A learned potential (PET-OMat) chose its cut.", "The values leave out spin–orbit coupling.", "The remaining notes are on the crystal's structure and ground state.", "The gap in r²SCAN is typically 20 to 30% too narrow, by our tests.", "With spin–orbit coupling a gap in r²SCAN is usually too narrow, so it needn't be nearer the real one than the gap without."], "caution": "Some of these results are doubtful; see the notes after them.", "structure": {"cell": {"a": 10.446, "c": 5.874}, "sites": [["La", "6c", 0.1219, 0.3585, 0], ["Au", "2a", 0, 0, 0.0223], ["Si", "2b", "1/3", "2/3", 0.4115], ["S", "2b", "1/3", "2/3", 0.7702], ["S", "6c", 0.0879, 0.2636, 0.512], ["S", "6c", 0.1183, 0.5915, 0.2712]], "relaxed_in": "r²SCAN", "starting_structure": "a guess, made by putting other elements into another crystal's structure, and relaxing or resizing it with learned potentials", "slab": {"atoms": 120, "thickness_A": 19.5, "surface_cell": {"a": 11.98, "b": 11.98, "gamma": 98.0}}}, "values": {"mean_surface_energy_J_per_m2": null, "ionisation_energy_eV": null, "electron_affinity_eV": null}, "ground_state": {"method": "r²SCAN", "program": "dft", "energy_above_hull_meV_per_atom": 0, "magnetic_order": "none"}, "notes_on_the_results": {"notes": ["As cut, the slab has an electric field inside, from a polar cut or from charge that passes between its sides, and it wasn't relaxed. Another termination of this face needn't have one. Such a field tilts a slab's levels, and makes its energy depend on its thickness. So its figures are unreliable, and none is given as a value."], "on_the_method": {"known_error": "None applies, since it gives no value."}}, "run_times": {"this_property": ["The learned potential PET-OMat, first guess at the structure, which DFT may not use (24 atoms): 10 s on 4 vCPUs (AMD EPYC).", "The learned potential PET-OMat, screening and relaxations of candidate slabs, 5 runs (at most 128 atoms): from 54 s (1 face) to 5.5 min (13 faces) on 16 vCPUs, summing to 11 min.", "r²SCAN relaxation in a fixed cell, 8 runs (cell with vacuum): from 35 s (48 atoms, 6 k-points, 5 steps) to 1.8 min (72 atoms, 3 k-points, 10 steps) on 16 vCPUs (Intel Xeon), summing to 8.6 min.", "r²SCAN single point, 26 runs: from 17 s (48 atoms, 3 k-points, cell with vacuum) to 17 min (120 atoms, 25 k-points, cell with vacuum) on 16 vCPUs (Intel Xeon), summing to 76 min.", "r²SCAN single point, 5 runs (24 atoms): from 21 s (20 k-points) to 67 s (28 k-points) on 4 vCPUs (Intel Xeon), summing to 4.3 min.", "r²SCAN single point with band energies, 4 runs (72 atoms, 8 k-points, cell with vacuum): from 2.5 min to 3.3 min (both of those: bands at 18 k-points) on 16 vCPUs (Intel Xeon), summing to 11 min.", "r²SCAN single point with band energies, 2 runs (24 atoms, bands at 1 k-point): 28 s (16 k-points) and 45 s (36 k-points) on 4 vCPUs (Intel Xeon).", "HSE06 single point (24 atoms, 36 k-points): 45 s on 32 vCPUs (Intel Xeon).", "HSE06 single point, 4 runs (48 atoms, cell with vacuum): from 3.1 min (6 k-points) to 3.7 min (3 k-points) on 16 vCPUs (Intel Xeon), summing to 14 min.", "Together these used 33 vCPU-hours.", "These runs were for 10 cuts of its faces together."]}}